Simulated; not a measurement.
{"material": "I4₁md NbP(001) on P4₂/mnm PbO₂(100)", "family": "metals on semiconductors and insulators", "design": {"substrate": "PbO2", "film": "NbP", "fit": 1}, "method": "Our DFT code. r²SCAN+rVV10 with PAW at 480 eV and a dipole correction, on two stoichiometric slabs that meet at one interface, in vacuum. A metal's slab is about 12 Å thick, and another's about 18 to 22 Å, or less in the densest crystals. The learned potential PET-MAD, with D3, thins the strained film, relaxes each slab's far face, and searches the placings of a few stored endings. It moves a magnetic metal, and some other magnets, only as a whole, and those thin as a usual metal does. For up to three pairs of endings, DFT then relaxes up to 6 Å on each side of the interface, with the rest of the film rigid, and the same atoms of each slab alone. The values are those of the pair with the highest work of separation less the cost of its two cuts, which is the potential's less what the bare slabs gain in DFT. Band edges are the unstrained bulk crystals' in HSE06, plus spin–orbit shifts from r²SCAN in VASP where an element is as heavy as Cu (in a magnet, only with Se, Br, Te or I). They are lined up by the atoms' potentials in each slab's middle, and followed to the interface along any field there. Where a metal's carriers enter r²SCAN's own bands, they are read just behind the relaxed atoms. The crystals were relaxed once beforehand in VASP's r²SCAN+rVV10, and PET-MAD ranked their faces.", "check_against_measurements": {"summary": "The barriers were compared with published measurements on 249 pairs, whatever face was measured and with a pair's two barriers related by its measured gap, and were 0.45 eV off for electrons and 0.53 for holes (root mean square), with the largest misses on wide gaps. Their differences between two substrates under one metal beat predicting none, though for electrons only narrowly without the gaps of over 5 eV, but those between two metals on one substrate didn't: they were 0.44 eV off against 0.38, though 70% of those measured at 0.2 eV or more had the right sign. The works were compared with those of 62 pairs, mostly from liquid drops on ceramics or glass and then raised by 28% (the median by which the solid metals' calculated surface energies exceed their liquids' measured surface tensions), and were 0.76 J/m² too high on average, most of all on nitrides, SiC and diamond, and their differences were worse than predicting none (1.04 against 0.54 J/m²). The dipole is unchecked. Where two metals' barriers were calculated to differ by 0.65 eV or more, the measured difference was typically a third of that, so a ranking of metals is the calculation's, and may not hold in real contacts. The 25 electron barriers that were calculated at 0.6 eV or less, with 1.5 eV or more for holes, were 0.5 eV too low on average. About a fifth of the library was added after this comparison: most of its magnets, ordered alloys and semimetals, every crystal of over 24 atoms, and those with Pr, Nd or a noble gas. Eleven electron barriers with those metals, seven of them Cr's, were then 0.77 eV off, or 0.43 without Cr on BN, which was 2.2 eV too low. Three more were stopped unfinished.", "properties": {"electron barrier": {"bar": "missed, with an error in a change of substrate of 0.63 eV, against a bar of 0.40 and 1.31 for predicting no change", "least_change_taken_as_resolved": "0.65 eV"}, "hole barrier": {"bar": "missed, with an error in a change of substrate of 0.80 eV, against a bar of 0.40 and 1.71 for predicting no change", "least_change_taken_as_resolved": "0.8 eV"}}, "failed": {"a barrier's change between two metals on one substrate": "an error of 0.44 eV, against a bar of 0.40 and 0.38 for predicting no change", "work of separation": "an error in a change of 1.04 J/m², against a bar of 0.45 and 0.54 for predicting no change"}}, "known_limit": "Against measurements of liquid metals on crystals with a gap, this method's works of separation did worse than predicting no change. They are those of ideal, clean faces, and can be many times the measured ones, above all on diamond, SiC and nitrides.", "no_result": "PbO₂ has no gap in HSE06 with spin–orbit coupling.", "run_times": ["structure search with the learned potential PET-MAD and D3 (84 atoms): 167 s on 16 vCPUs (AMD EPYC).", "r²SCAN+rVV10 potentials and edges of a bulk crystal in our DFT code (6 atoms): 19 s on 16 vCPUs (Intel Xeon).", "HSE06 band edges of a bulk crystal in our DFT code (6 atoms): 9 s on 16 vCPUs (AMD EPYC)."]}